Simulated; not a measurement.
{"material": "P4₂/nmc ZrO₂(001) on F-43m ZnSe(100)", "family": "junctions of semiconductors and insulators", "design": {"substrate": "ZnSe", "film": "ZrO2 P4_2/nmc", "fit": 1}, "method": "One abrupt interface between two stoichiometric slabs in vacuum, at 0 K, with the film strained to the substrate. Indices are on the axes of each space group's standard setting. Each crystal was relaxed beforehand in r²SCAN+rVV10 in VASP. The learned potential PET-MAD ranked its faces and endings, and with D3 chose the arrangement, and but for magnetic metals and some other magnets set the film's thinning and inner displacements and each slab's far face, which DFT holds as they are. r²SCAN+rVV10 in our DFT code (PAW, 480 eV, dipole correction) relaxed up to 6 Å on each side of the interface, and the same atoms of each slab alone, for up to three pairs of endings. The values are those of the pair with the highest work of separation less the cost of its two cuts, which is the potential's less what the bare slabs gain in DFT. Band edges are those of the unstrained bulk crystals in HSE06, plus any spin–orbit shift from r²SCAN in VASP, lined up by the atoms' potentials in each slab's middle, and followed to the interface along any field there.", "check_against_measurements": {"summary": "The valence offsets were compared with published measurements on 103 pairs, whatever face was measured, and the conduction offsets on 40, many of them derived from measured gaps. They were 0.91 and 0.93 eV off (root mean square). Half of the valence offsets were within 0.38 eV, but 19 missed by over 1 eV, and the worst by 3.9 eV. Sorted afterwards, those with a face that is said to be made neutral by a partly filled plane, or with a warning of a field, did no better than predicting no change, and those with a gap of over 6 eV were about 1.2 eV off. The work and the dipole are unchecked. About a fifth of the library was added after this comparison: most of its magnets, ordered alloys and semimetals, every crystal of over 24 atoms, and those with Pr, Nd or a noble gas.", "properties": {"valence offset": {"bar": "missed, with a mean error in a change of 0.92 eV, against a bar of 0.35 and 1.76 for predicting no change", "least_change_taken_as_resolved": "0.95 eV"}, "conduction offset": {"bar": "missed, with a mean error in a change of 0.70 eV, against a bar of 0.35 and 1.42 for predicting no change", "least_change_taken_as_resolved": "0.95 eV"}}}, "known_limit": "Our DFT code often warns that a k-mesh, which is shifted off Γ, lacks the crystal's symmetry. For 107 bulk crystals with that warning, the HSE06 gaps were within 0.1 eV of VASP's. Its effect on the slabs is untested.", "warnings": ["Nothing tests how far the two crystals would react in time, or whether this interface could be grown. Other faces, endings or oxygen contents can give very different values."], "caution": "Some of these results are doubtful; see the notes after them.", "substrate": {"formula": "ZnSe", "space_group": "F-43m", "lattice_lengths_A": [5.645, 5.645, 5.645], "face": "(100)", "cells_in_the_ending": 2, "outer_planes_before_relaxing": "Zn, Se₂ at 1.4 Å, Zn₂ at 2.8 Å", "on_the_relaxed_bare_face": "each element's outermost atom lies at a depth of 0.0 Å for Zn and 0.1 Å for Se", "hse06_gap_eV": 2.34, "r2scan_rvv10_gap_without_spin_orbit_coupling_eV": 1.87, "spin_orbit_coupling_included": true, "bare_ionisation_energy_eV": 5.84, "bare_electron_affinity_eV": 3.5}, "film": {"formula": "ZrO2", "space_group": "P4_2/nmc", "lattice_lengths_A": [3.596, 3.596, 5.201], "face": "(001)", "cells_in_the_ending": 1, "outer_planes_before_relaxing": "O, Zr at 1.0 Å, O at 2.1 Å, O at 2.6 Å", "on_the_relaxed_bare_face": "each element's outermost atom lies at a depth of 0.0 Å for O and 1.0 Å for Zr", "note": "The lattice lengths are the unstrained crystal's, and the bare levels the strained film's.", "hse06_gap_eV": 5.69, "r2scan_rvv10_gap_without_spin_orbit_coupling_eV": 4.58, "spin_orbit_coupling_included": true, "bare_ionisation_energy_eV": 8.91, "bare_electron_affinity_eV": 3.22}, "fit": "5 cells of ZrO₂(001) on 4 of ZnSe(100), with [2-10] along [01-1], in 63.7 Å² and 161 atoms; the film is strained by −0.7% and −0.7% in the plane and +0.5% along its normal", "values": {"valence_offset_eV": -3.86, "conduction_offset_eV": -0.51, "work_of_separation_J_per_m2": 0.43, "shortest_distance_across_A": 2.04, "interface_dipole_eV": -0.79, "alignment": "staggered (type II), with the lower conduction edge in ZrO₂ and the higher valence edge in ZnSe"}, "standard_errors": {}, "definitions": {"valence_offset_eV": "The film's valence edge less the substrate's.", "conduction_offset_eV": "The film's conduction edge less the substrate's.", "work_of_separation_J_per_m2": "The energy to part the interface into two relaxed slabs, with the film still strained.", "shortest_distance_across_A": "The shortest distance between an atom of the substrate and one of the film.", "interface_dipole_eV": "How far joining raises the film's levels against the substrate's, from where a common vacuum level puts them."}, "search": ["the learned potential PET-MAD, with D3's dispersion, relaxed 32 placings of 2 pairs of endings, and has a work of separation of 0.53 J/m² for this one", "ZnSe(100) is made neutral by a partly filled outer plane, and ends, before relaxing and in 2 cells of its face, in Zn, Se₂ at 1.4 Å, Zn₂ at 2.8 Å", "ZrO₂ ends, before relaxing and in one cell of its face, in O, Zr at 1.0 Å, O at 2.1 Å, O at 2.6 Å"], "other_endings": ["in the same DFT with ZnSe ending in Se, Zn₂ at 1.4 Å, Se₂ at 2.8 Å, which ranks 0.31 J/m² behind: valence offset −2.21 eV, conduction offset +1.14 eV, dipole −0.54 eV and work of separation 0.41 J/m², with a bare ionisation energy of 7.24 eV for ZnSe and O–Zn nearest across (its joined cell's furthest atom, of Se, moved 1.31 Å; less sure, for a rearranged joined cell)"], "bonding": "shortest distance across 2.04 Å (O–Zn, the film's atom first); contacts within 1.17 times their covalent radii and 0.7 Å of both atoms' shortest: O–Zn 4.7 per nm² at 2.04–2.14 Å, Zr–Se 1.6 per nm² at 3.35 Å", "structure": {"cell_A": [[0.0, 7.983, 0.0], [-7.983, 0.0, 0.0], [0.0, 0.0, 50.4]], "symbols": "Zn Se Se Zn Zn Se Se Zn Zn Se Se Zn Zn Se Se Zn Zn Se Se Zn Zn Se Se Zn Zn Se Se Zn Zn Se Se Zn Zn Se Se Zn Zn Se Se Zn Zn Se Se Zn Zn Se Se Zn Zn Se Se Zn Zn Se Se Zn O Zr O O Zr O O Zr O O Zr O O Zr O O Zr O O Zr O O Zr O O Zr O O Zr O O Zr O O Zr O O Zr O O Zr O O Zr O O Zr O O Zr O O Zr O O Zr O O Zr O O Zr O O Zr O O Zr O O Zr O O Zr O O Zr O O Zr O O Zr O O Zr O O Zr O O Zr O O Zr O O Zr O O Zr O O Zr O", "substrate_atoms": 56, "positions_from_the_learned_potential_A": [[-5.99, 2.0, 6.57], [-0.25, 2.0, 6.69], [-7.75, 5.99, 6.69], [-4.0, 3.99, 8.15], [-0.0, 3.99, 8.16], [-5.99, 3.98, 9.58], [-2.0, 4.0, 9.58], [-5.99, 2.0, 11.0], [-5.99, 5.99, 11.0], [-0.0, 2.0, 12.41], [-0.0, 5.99, 12.41], [-3.99, 3.99, 13.82], [0.0, 3.99, 13.82], [-5.99, 3.99, 15.23], [-2.0, 3.99, 15.23], [-2.0, 5.99, 16.64], [-2.0, 2.0, 16.64], [0.0, 2.0, 18.05], [0.0, 5.99, 18.05], [-3.96, 3.99, 19.5], [-0.03, 4.01, 19.48], [-6.0, 4.02, 20.83], [-1.98, 4.05, 20.95], [-1.89, 6.04, 22.47], [-2.12, 1.99, 22.31], [-0.06, 1.41, 23.59], [-7.77, 5.87, 23.8], [-7.7, 3.59, 24.2], [-2.0, 5.99, 6.57], [-4.24, 5.99, 6.69], [-3.75, 2.0, 6.69], [-0.0, 7.98, 8.15], [-4.0, 0.0, 8.16], [-2.0, 7.97, 9.58], [-5.99, 0.01, 9.58], [-2.0, 5.99, 11.0], [-2.0, 2.0, 11.0], [-3.99, 5.99, 12.41], [-3.99, 2.0, 12.41], [0.0, 0.0, 13.82], [-3.99, 0.0, 13.82], [-2.0, 7.98, 15.23], [-5.99, 0.0, 15.23], [-5.99, 2.0, 16.64], [-5.99, 5.99, 16.64], [-3.99, 5.99, 18.05], [-3.99, 2.0, 18.05], [-0.02, 0.0, 19.48], [-3.96, 7.97, 19.46], [-2.01, 7.96, 20.89], [-5.97, 7.92, 20.81], [-6.07, 1.95, 22.15], [-5.84, 5.99, 22.33], [-3.92, 6.26, 23.83], [-4.18, 2.53, 23.56], [-4.32, 0.47, 24.63], [-5.21, 2.24, 43.83], [-3.61, 3.04, 42.87], [-4.41, 4.63, 41.92], [-5.21, 2.24, 41.2], [-6.03, 3.82, 40.22], [-4.43, 4.62, 39.21], [-5.23, 2.22, 38.61], [-3.63, 3.03, 37.59], [-4.43, 4.62, 36.55], [-5.23, 2.23, 36.03], [-6.03, 3.82, 34.98], [-4.43, 4.62, 33.94], [-5.23, 2.23, 33.42], [-3.63, 3.03, 32.37], [-4.41, 4.63, 31.33], [-5.22, 2.23, 30.77], [-6.02, 3.8, 29.77], [-4.51, 4.73, 28.75], [-5.27, 2.32, 28.07], [-3.65, 2.96, 27.08], [-4.59, 4.45, 26.2], [-2.02, 3.84, 43.83], [-0.42, 4.63, 42.87], [-1.21, 6.23, 41.92], [-2.02, 3.83, 41.2], [-2.83, 5.42, 40.22], [-1.23, 6.22, 39.21], [-2.03, 3.82, 38.61], [-0.44, 4.62, 37.59], [-1.24, 6.22, 36.55], [-2.03, 3.82, 36.03], [-2.83, 5.42, 34.98], [-1.24, 6.22, 33.94], [-2.03, 3.82, 33.42], [-0.44, 4.62, 32.37], [-1.23, 6.23, 31.34], [-2.03, 3.84, 30.74], [-2.88, 5.42, 29.76], [-1.26, 6.28, 28.77], [-2.11, 3.86, 28.02], [-0.5, 4.76, 27.17], [-1.51, 6.19, 26.2], [-3.61, 7.03, 43.83], [-2.01, 7.83, 42.87], [-2.81, 1.44, 41.92], [-3.61, 7.03, 41.2], [-4.43, 0.63, 40.22], [-2.83, 1.43, 39.21], [-3.63, 7.01, 38.61], [-2.04, 7.82, 37.59], [-2.84, 1.43, 36.55], [-3.63, 7.02, 36.03], [-4.43, 0.63, 34.98], [-2.83, 1.43, 33.94], [-3.63, 7.02, 33.42], [-2.04, 7.82, 32.37], [-2.82, 1.44, 31.32], [-3.64, 7.03, 30.77], [-4.45, 0.62, 29.75], [-2.87, 1.46, 28.73], [-3.72, 7.04, 28.09], [-2.07, 7.8, 27.18], [-2.97, 1.26, 26.11], [-0.42, 0.64, 43.83], [-6.8, 1.44, 42.87], [-7.6, 3.04, 41.92], [-0.42, 0.64, 41.2], [-1.24, 2.23, 40.22], [-7.62, 3.02, 39.21], [-0.44, 0.63, 38.61], [-6.82, 1.43, 37.59], [-7.62, 3.02, 36.55], [-0.44, 0.63, 36.03], [-1.24, 2.23, 34.98], [-7.62, 3.03, 33.94], [-0.44, 0.63, 33.42], [-6.82, 1.43, 32.37], [-7.62, 3.02, 31.32], [-0.44, 0.65, 30.71], [-1.24, 2.25, 29.74], [-7.68, 3.18, 28.74], [-0.46, 0.75, 27.95], [-6.81, 1.48, 27.07], [-7.57, 3.23, 26.17], [-6.8, 5.43, 43.83], [-5.21, 6.23, 42.87], [-6.0, 7.83, 41.92], [-6.81, 5.43, 41.2], [-7.62, 7.02, 40.22], [-6.02, 7.81, 39.21], [-6.82, 5.42, 38.61], [-5.23, 6.22, 37.59], [-6.03, 7.81, 36.55], [-6.82, 5.42, 36.03], [-7.62, 7.02, 34.98], [-6.03, 7.82, 33.94], [-6.82, 5.42, 33.42], [-5.23, 6.22, 32.37], [-6.04, 7.81, 31.32], [-6.81, 5.42, 30.73], [-7.58, 7.03, 29.75], [-6.11, 0.03, 28.74], [-6.87, 5.67, 27.95], [-5.17, 6.16, 27.0], [-5.77, 0.05, 26.09]], "relaxed_positions_A": [[-5.99, 2.0, 6.57], [-0.25, 2.0, 6.69], [-7.75, 5.99, 6.69], [-4.0, 3.99, 8.15], [-0.0, 3.99, 8.16], [-5.99, 3.98, 9.58], [-2.0, 4.0, 9.58], [-5.99, 2.0, 11.0], [-5.99, 5.99, 11.0], [0.0, 2.0, 12.41], [0.0, 5.99, 12.41], [-3.99, 3.99, 13.82], [0.0, 3.99, 13.82], [-5.99, 3.99, 15.23], [-2.0, 3.99, 15.23], [-2.0, 5.99, 16.64], [-2.0, 2.0, 16.64], [0.0, 2.0, 18.05], [0.0, 5.99, 18.05], [-3.96, 3.99, 19.49], [-0.03, 4.01, 19.47], [-6.0, 4.02, 20.83], [-1.98, 4.04, 20.96], [-1.87, 6.04, 22.46], [-2.11, 1.99, 22.31], [-0.06, 1.38, 23.63], [-7.74, 5.87, 23.83], [-7.65, 3.59, 24.14], [-2.0, 5.99, 6.57], [-4.24, 5.99, 6.69], [-3.75, 2.0, 6.69], [-0.0, 7.98, 8.15], [-4.0, 0.0, 8.16], [-2.0, 7.97, 9.58], [-5.99, 0.01, 9.58], [-2.0, 5.99, 11.0], [-2.0, 2.0, 11.0], [-3.99, 5.99, 12.41], [-3.99, 2.0, 12.41], [0.0, 0.0, 13.82], [-3.99, 0.0, 13.82], [-2.0, 7.98, 15.23], [-5.99, 0.0, 15.23], [-5.99, 2.0, 16.64], [-5.99, 5.99, 16.64], [-3.99, 5.99, 18.05], [-3.99, 2.0, 18.05], [-0.02, -0.0, 19.47], [-3.96, 7.97, 19.45], [-2.01, 7.96, 20.9], [-5.96, 7.93, 20.82], [-6.06, 1.95, 22.16], [-5.82, 5.99, 22.32], [-3.91, 6.23, 23.86], [-4.17, 2.56, 23.6], [-4.3, 0.45, 24.58], [-5.23, 2.26, 43.79], [-3.63, 3.06, 42.83], [-4.43, 4.65, 41.88], [-5.23, 2.26, 41.16], [-6.05, 3.84, 40.18], [-4.45, 4.64, 39.16], [-5.25, 2.24, 38.57], [-3.66, 3.04, 37.55], [-4.46, 4.64, 36.51], [-5.25, 2.25, 35.99], [-6.05, 3.84, 34.94], [-4.45, 4.64, 33.89], [-5.25, 2.25, 33.37], [-3.66, 3.04, 32.33], [-4.44, 4.65, 31.3], [-5.25, 2.24, 30.73], [-6.04, 3.82, 29.71], [-4.49, 4.67, 28.72], [-5.26, 2.27, 28.03], [-3.67, 2.95, 27.01], [-4.63, 4.44, 26.18], [-2.04, 3.86, 43.79], [-0.44, 4.65, 42.83], [-1.24, 6.25, 41.88], [-2.04, 3.85, 41.16], [-2.86, 5.44, 40.18], [-1.26, 6.24, 39.16], [-2.06, 3.84, 38.57], [-0.46, 4.64, 37.55], [-1.26, 6.24, 36.51], [-2.06, 3.84, 35.99], [-2.86, 5.44, 34.94], [-1.26, 6.24, 33.89], [-2.06, 3.84, 33.37], [-0.46, 4.64, 32.33], [-1.26, 6.24, 31.32], [-2.06, 3.85, 30.7], [-2.91, 5.44, 29.72], [-1.27, 6.24, 28.75], [-2.1, 3.8, 27.97], [-0.5, 4.73, 27.11], [-1.56, 6.14, 26.18], [-3.64, 7.05, 43.79], [-2.04, 7.84, 42.83], [-2.83, 1.46, 41.88], [-3.64, 7.05, 41.16], [-4.46, 0.65, 40.18], [-2.86, 1.45, 39.16], [-3.65, 7.03, 38.57], [-2.06, 7.83, 37.55], [-2.86, 1.45, 36.51], [-3.66, 7.04, 35.99], [-4.45, 0.65, 34.94], [-2.86, 1.45, 33.89], [-3.66, 7.04, 33.37], [-2.06, 7.83, 32.33], [-2.85, 1.46, 31.3], [-3.67, 7.04, 30.74], [-4.47, 0.64, 29.69], [-2.86, 1.41, 28.71], [-3.72, 7.0, 28.07], [-2.09, 7.77, 27.14], [-2.99, 1.22, 26.1], [-0.44, 0.66, 43.79], [-6.83, 1.46, 42.83], [-7.62, 3.06, 41.88], [-0.44, 0.66, 41.16], [-1.26, 2.25, 40.18], [-7.64, 3.04, 39.16], [-0.46, 0.65, 38.57], [-6.85, 1.45, 37.55], [-7.65, 3.04, 36.51], [-0.46, 0.65, 35.99], [-1.26, 2.25, 34.94], [-7.65, 3.04, 33.89], [-0.46, 0.65, 33.37], [-6.85, 1.45, 32.33], [-7.65, 3.04, 31.3], [-0.46, 0.66, 30.68], [-1.27, 2.26, 29.69], [-7.67, 3.14, 28.71], [-0.45, 0.69, 27.92], [-6.83, 1.47, 27.0], [-7.56, 3.21, 26.14], [-6.83, 5.45, 43.79], [-5.23, 6.25, 42.83], [-6.03, 7.84, 41.88], [-6.83, 5.45, 41.16], [-7.65, 7.04, 40.18], [-6.05, 7.83, 39.16], [-6.85, 5.44, 38.57], [-5.25, 6.24, 37.55], [-6.05, 7.83, 36.51], [-6.85, 5.44, 35.99], [-7.65, 7.03, 34.94], [-6.05, 7.83, 33.89], [-6.85, 5.44, 33.37], [-5.25, 6.24, 32.33], [-6.06, 7.83, 31.29], [-6.84, 5.44, 30.7], [-7.61, 7.05, 29.7], [-6.11, -0.01, 28.7], [-6.86, 5.62, 27.94], [-5.2, 6.16, 26.94], [-5.77, 0.03, 26.06]], "largest_force_eV_per_A": 0.079}, "notes_on_the_results": {"warnings": ["ZnSe's bare levels, and so the dipole, are those of its partly filled plane, and may be far from a real surface's. So may the line-up, where the crystals hardly bond.", "Alone, the slab of ZnSe has rearranged, moving an atom of Zn by 1.2 Å. Its bare levels are that slab's, and the work is measured against it."]}, "run_times": ["structure search with the learned potential PET-MAD and D3 (161 atoms): 286 s on 16 vCPUs (AMD EPYC).", "r²SCAN+rVV10 potentials and edges of a bulk crystal in our DFT code, 2 runs (2 to 6 atoms): 4 to 5 s each on 16 vCPUs (AMD EPYC, Intel Xeon).", "HSE06 band edges of a bulk crystal in our DFT code, 2 runs (2 to 6 atoms): 6 s each on 16 vCPUs (AMD EPYC).", "r²SCAN+rVV10 relaxation of a slab in our DFT code, 5 runs (56 to 161 atoms): 32 to 517 s each on 16 vCPUs (AMD EPYC).", "r²SCAN+rVV10 single point of a slab in our DFT code, 5 runs (56 to 161 atoms): 47 to 434 s each on 16 vCPUs (AMD EPYC)."]}